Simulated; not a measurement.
{"step": "SiH2CH3* → SiHCH3* + H*", "face": "C54-TiSi₂(111)", "method": "r²SCAN+rVV10 single points in two plane-wave PAW programs, our DFT code and VASP 6.6.1 (at 600 eV, mostly on its GW or hard potentials, with real-space projectors and from a rough start in RPBE), on a saddle and the minima on its two sides, as rev-vdW-DF2 made them from a learned potential's path. They share the slab of 72 atoms, the k-mesh and the smearing. Both values are without spin, so that they can be compared. rev-vdW-DF2 found no moment at the saddle, though r²SCAN may have a lower, magnetic state. The minima needn't be the lowest states of the reactants and products, and a star marks what is adsorbed. This tests the programs, and says nothing of the functional's own error.", "bonded": {"before": "Si to 1 Si and 1 Ti; H to 1 Ti", "top": "Si to 1 Si and 1 Ti; H to 1 Si and 1 Ti", "after": "Si to 1 Si and 1 Ti; H to 1 Si and 1 Ti"}, "top_above_the_minimum_before_it_eV": {"our DFT code": 0.313, "VASP": 0.319, "difference": "0.006 eV, 1.9% of their mean size"}, "top_above_the_minimum_after_it_eV": {"our DFT code": -0.004, "VASP": -0.003, "difference": "0.001 eV, of values near zero"}, "run_times": ["r²SCAN+rVV10 single point on a slab in our DFT code, with a search for lower electronic states, 3 runs (79 atoms): 148 to 182 s each on 16 vCPUs (AMD EPYC)."]}